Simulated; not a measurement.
{"series": "Pairs of N on a site of As with a defect on a site of Ga in zinc-blende GaAs, at the charge -1", "what_changes": "the partner", "about": "These values are gathered from the members' own records, and the series may have further members that aren't given here. A pair of members is compared in the methods that have both. The methods disagree on it if two put it in opposite orders, each by more than any stated margin, and it's otherwise too close to tell if one is within that margin. Signs are counted likewise. A percentage is null where the mean size is within the margin. Agreement between methods doesn't show that they're right.", "quantities": [{"quantity": "the relaxation volume with the Fermi level tied to the valence band's edge, in Å³", "methods_and_checks": ["Plane-wave PAW DFT, from supercells' stresses, with each method on its own lattice. Against measurements, and as a share of their mean size, HSE06 missed the volumes of 12 dopants in Si, Ge, GaAs and diamond by 20% on average, the pressure shifts of 16 levels in Si, Ge, GaAs and InP by 19%, and the traceless dipoles of 6 defects in Si and diamond by 26%, with every clear sign right. Most of those levels' shifts are largely the band's own. No other host was checked, and so no oxide or nitride."], "members": [{"member": "Cu on a site of Ga", "HSE06": -33.9, "DD-r²SCAN": -33.5, "r²SCAN": -34.2}, {"member": "Mg on a site of Ga", "HSE06": -24.4, "DD-r²SCAN": -23.5, "r²SCAN": -23.7}, {"member": "Si on a site of Ga", "HSE06": -25.5, "DD-r²SCAN": -24.1, "r²SCAN": -24.2}, {"member": "Sn on a site of Ga", "HSE06": -10.4, "DD-r²SCAN": -9.6, "r²SCAN": -9.5}, {"member": "Zn on a site of Ga", "HSE06": -30.3, "DD-r²SCAN": -29.9, "r²SCAN": -30.3}, {"member": "a vacancy of Ga", "HSE06": -30.5, "DD-r²SCAN": -30.1, "r²SCAN": -31.3}], "agreement": {"margin": 0.7, "all methods": {"on_each_member's_sign": {"agree": 6, "disagree": 0}, "on_each_pair's_order": {"agree": 13, "disagree": 0, "too_close_to_tell": 2}}, "DD-r²SCAN against HSE06": {"on_each_member's_sign": {"agree": 6, "disagree": 0}, "on_each_pair's_order": {"agree": 13, "disagree": 0, "too_close_to_tell": 2}, "mean_difference": 0.717, "mean_absolute_difference_as_percent_of_the_mean_size": 2.8, "mean_absolute_difference_in_changes_between_members_as_percent_of_their_mean_size": 4.9}, "r²SCAN against HSE06": {"on_each_member's_sign": {"agree": 6, "disagree": 0}, "on_each_pair's_order": {"agree": 13, "disagree": 0, "too_close_to_tell": 2}, "mean_difference": 0.3, "mean_absolute_difference_as_percent_of_the_mean_size": 2.6, "mean_absolute_difference_in_changes_between_members_as_percent_of_their_mean_size": 10.5}}}]}